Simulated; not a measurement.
{"formula": "CoPtSi4", "space_group": "R-3m", "property": "plasma frequency and Fermi velocity", "method": {"name": "r²SCAN", "program": "The DFT code and BoltzTraP2 26.3.1", "known_error": "In our tests on 28 metals, its plasma frequencies missed the measured ones by 13% in the median and were mostly too high, most of all in the magnets Fe and FeSn, at 1.7 and 2.6 times the measured."}, "notes": ["BoltzTraP2 interpolated the bands from 663 irreducible k-points. The sums over the Fermi surface are at 300 K, without spin–orbit coupling. The plasma frequency is Drude's, unscreened. All electrons are taken to have one mean free path λ, which isn't calculated. Correlations that make electrons heavier are left out."], "structure": {"cell": {"a": 3.861, "c": 19.682}, "sites": [["Co", "3a", 0, 0, 0], ["Pt", "3b", 0, 0, 0.5], ["Si", "6c", 0, 0, 0.1146], ["Si", "6c", 0, 0, 0.3699]], "relaxed_in": "r²SCAN", "starting_structure": "a guess, made by putting other elements into another crystal's structure, and relaxing or resizing it with learned potentials"}, "values": {"plasma_frequency_eV": 4.86, "rms_fermi_velocity_1e5_m_per_s": 8.68, "resistivity_times_mean_free_path_1e-16_ohm_m2": 18.4, "lowest_plasma_frequency_eV": 4.17, "highest_plasma_frequency_eV": 5.18, "resistivity_times_mean_free_path_along_best_axis_1e-16_ohm_m2": 16.2, "resistivity_times_mean_free_path_along_worst_axis_1e-16_ohm_m2": 25.0}, "ground_state": {"method": "r²SCAN", "program": "dft", "energy_above_hull_meV_per_atom": 0, "magnetic_order": "none"}, "notes_on_the_results": {"notes": ["The plasma frequency is 5.18 eV in the ab plane and 4.17 along c, with a root mean square of 4.86. On their own k-mesh, these sums have 0.17 states per eV and atom at the Fermi level.", "The resistivity times λ is 16.2 × 10⁻¹⁶ Ω m² in the ab plane and 25.0 along c, with a harmonic mean of 18.4."]}, "run_times": {"this_property": ["r²SCAN single point with band energies, 4 runs (6 atoms, 500 k-points): from 9 s (bands at 98 k-points) to 19 s (bands at 320 k-points) on 4 vCPUs (AMD EPYC), summing to 57 s.", "r²SCAN single point with band energies (6 atoms, 500 k-points, bands at 663 k-points): 8 s on 16 vCPUs (AMD EPYC).", "BoltzTraP2, band interpolation and Boltzmann transport, 3 runs (6 atoms, 4 bands): from 8 s (290 irreducible k-points) to 10 s (98 irreducible k-points) on 4 vCPUs (Intel Xeon), summing to 27 s.", "Together these used 7.7 vCPU-minutes."]}}